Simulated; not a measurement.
{"formula": "V3As2", "space_group": "C2/m", "property": "Bader charges", "method": {"name": "r²SCAN, with Bader's analysis of the density", "program": "our DFT code", "known_error": "In our tests on over 100 crystals, our DFT code's and VASP's mean charges of an element differed by 0.01 e in the median, and by about 0.3 e at most, in perchlorates, where our DFT code's match a calculation with all the electrons."}, "notes": ["Sites are numbered by element in the order of the structure's list, and are given only where an element's atoms differ by 0.05 e or more.", "A Bader charge is not an oxidation state: in a salt it's usually smaller, and in an alloy it also counts how the atoms share the space.", "Our own script averages the atoms' charges, and gives any maximum of the density on a bond between two like atoms of a non-metal or metalloid to those atoms.", "Electrons between the atoms, as in an electride, count as an atom's unless the density has a maximum there.", "The remaining notes are on the crystal's structure and ground state.", "r²SCAN can give a metal moments that are too large, or that the real one lacks, and can choose the wrong order.", "r²SCAN's large moments on V made several metals' volumes over 5% too large in our tests."], "structure": {"cell": {"a": 13.179, "b": 3.351, "c": 9.252, "beta": 131.83}, "sites": [["V", "2a", 0, 0, 0], ["V", "2d", 0, 0.5, 0.5], ["V", "4i", 0.1107, 0, 0.4165], ["V", "4i", 0.1987, 0, 0.8223], ["As", "4i", 0.2429, 0, 0.315], ["As", "4i", 0.4407, 0, 0.1575]], "relaxed_in": "r²SCAN", "starting_structure": "a guess, made by putting other elements into another crystal's structure, and relaxing or resizing it with learned potentials"}, "values": {"mean_charges_e": {"V": 0.91, "As": -1.37}, "charges_of_unlike_sites_e": {"V1": 1.14, "V2": 0.61, "V3": 0.91, "V4": 0.96, "As1": -1.34, "As2": -1.4}, "mean_basin_volumes_Å3": {"V": 11.3, "As": 21.2}}, "ground_state": {"method": "r²SCAN", "program": "our DFT code", "energy_above_hull_meV_per_atom": 2, "magnetic_order": "antiferromagnetic"}, "run_times": {"this_property": ["Our DFT code, r²SCAN single point with Bader charges (20 atoms, 324 k-points, spin-polarised): 4.2 min on 16 vCPUs (Intel Xeon)."]}}